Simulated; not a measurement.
{"material": "P4₁2₁2 MgAs₄(100) on P4mm BaTiO₃(110)", "family": "junctions of semiconductors and insulators", "design": {"substrate": "BaTiO3", "film": "MgAs4", "fit": 1}, "method": "One abrupt interface between two stoichiometric slabs in vacuum, at 0 K, with the film strained to the substrate. Indices are on the axes of each space group's standard setting. Each crystal was relaxed beforehand in r²SCAN+rVV10 in VASP. The learned potential PET-MAD ranked its faces and endings, and with D3 chose the arrangement, and but for magnetic metals and some other magnets set the film's thinning and inner displacements and each slab's far face, which DFT holds as they are. r²SCAN+rVV10 in our DFT code (PAW, 480 eV, dipole correction) relaxed up to 6 Å on each side of the interface, and the same atoms of each slab alone, for up to three pairs of endings. The values are those of the pair with the highest work of separation less the cost of its two cuts, which is the potential's less what the bare slabs gain in DFT. Band edges are those of the unstrained bulk crystals in HSE06, plus any spin–orbit shift from r²SCAN in VASP, lined up by the atoms' potentials in each slab's middle, and followed to the interface along any field there.", "check_against_measurements": {"summary": "The valence offsets were compared with published measurements on 103 pairs, whatever face was measured, and the conduction offsets on 40, many of them derived from measured gaps. They were 0.91 and 0.93 eV off (root mean square). Half of the valence offsets were within 0.38 eV, but 19 missed by over 1 eV, and the worst by 3.9 eV. Sorted afterwards, those with a face that is said to be made neutral by a partly filled plane, or with a warning of a field, did no better than predicting no change, and those with a gap of over 6 eV were about 1.2 eV off. The work and the dipole are unchecked. About a fifth of the library was added after this comparison: most of its magnets, ordered alloys and semimetals, every crystal of over 24 atoms, and those with Pr, Nd or a noble gas.", "properties": {"valence offset": {"bar": "missed, with a mean error in a change of 0.92 eV, against a bar of 0.35 and 1.76 for predicting no change", "least_change_taken_as_resolved": "0.95 eV"}, "conduction offset": {"bar": "missed, with a mean error in a change of 0.70 eV, against a bar of 0.35 and 1.42 for predicting no change", "least_change_taken_as_resolved": "0.95 eV"}}}, "warnings": ["Nothing tests how far the two crystals would react in time, or whether this interface could be grown. Other faces, endings or oxygen contents can give very different values."], "caution": "Some of these results are doubtful; see the notes after them.", "substrate": {"formula": "BaTiO3", "space_group": "P4mm", "lattice_lengths_A": [3.976, 3.976, 4.038], "face": "(110)", "cells_in_the_ending": 1, "outer_planes_before_relaxing": "O, BaTiO at 1.4 Å, O₂ at 2.8 Å (the cut goes through a plane of O₂, and leaves it partly filled, with O)", "on_the_relaxed_bare_face": "each element's outermost atom lies at a depth of 0.0 Å for O, 1.0 Å for Ba and 1.2 Å for Ti", "hse06_gap_eV": 3.28, "r2scan_rvv10_gap_without_spin_orbit_coupling_eV": 2.21, "spin_orbit_coupling_included": true, "bare_ionisation_energy_eV": 6.92, "bare_electron_affinity_eV": 3.64}, "film": {"formula": "MgAs4", "space_group": "P4_12_12", "lattice_lengths_A": [5.401, 5.401, 15.846], "face": "(100)", "cells_in_the_ending": 1, "outer_planes_before_relaxing": "Mg, As at 0.9 Å, As₂ at 1.5 Å, As at 2.0 Å (the cut goes through a plane of As₃, and leaves it partly filled, with As)", "on_the_relaxed_bare_face": "each element's outermost atom lies at a depth of 0.0 Å for As and 0.3 Å for Mg", "note": "The lattice lengths are the unstrained crystal's, and the bare levels the strained film's.", "hse06_gap_eV": 1.4, "r2scan_rvv10_gap_without_spin_orbit_coupling_eV": 1.08, "spin_orbit_coupling_included": true, "bare_ionisation_energy_eV": 5.01, "bare_electron_affinity_eV": 3.6}, "fit": "1 cell of MgAs₄(100) on 4 of BaTiO₃(110), with [010] along [1-10], in 90.8 Å² and 230 atoms; the film is strained by +4.1% and +1.9% in the plane and −2.5% along its normal", "values": {"valence_offset_eV": 2.77, "conduction_offset_eV": 0.89, "work_of_separation_J_per_m2": 0.78, "shortest_distance_across_A": 1.86, "interface_dipole_eV": 0.86, "alignment": "staggered (type II), with the lower conduction edge in BaTiO₃ and the higher valence edge in MgAs₄"}, "standard_errors": {"valence_offset_eV": 0.2, "conduction_offset_eV": 0.2, "interface_dipole_eV": 0.2}, "definitions": {"valence_offset_eV": "The film's valence edge less the substrate's.", "conduction_offset_eV": "The film's conduction edge less the substrate's.", "work_of_separation_J_per_m2": "The energy to part the interface into two relaxed slabs, with the film still strained.", "shortest_distance_across_A": "The shortest distance between an atom of the substrate and one of the film.", "interface_dipole_eV": "How far joining raises the film's levels against the substrate's, from where a common vacuum level puts them.", "standard_errors": "Rough allowances for tied endings, a field in a slab, charge in r²SCAN's bands or a semimetal's gap on the k-mesh. They aren't statistical, and leave out the method's own error."}, "search": ["the learned potential PET-MAD, with D3's dispersion, relaxed 64 placings of 2 pairs of endings, and has a work of separation of 0.82 J/m² for this one", "BaTiO₃ ends, before relaxing and in one cell of its face, in O, BaTiO at 1.4 Å, O₂ at 2.8 Å (the cut goes through a plane of O₂, and leaves it partly filled, with O)", "MgAs₄ ends, before relaxing and in one cell of its face, in Mg, As at 0.9 Å, As₂ at 1.5 Å, As at 2.0 Å (the cut goes through a plane of As₃, and leaves it partly filled, with As)", "MgAs₄ is chiral, and the search may have laid it in either hand"], "other_endings": ["in the same DFT with MgAs₄ ending in Mg, As at 1.1 Å, As at 1.5 Å, As at 2.0 Å (the cut goes through a plane of As₂, and leaves it partly filled, with As), which ranks 0.03 J/m² behind: valence offset +2.22 eV, conduction offset +0.34 eV, dipole +0.54 eV and work of separation 0.69 J/m², with a bare ionisation energy of 5.25 eV for MgAs₄ and Mg–O nearest across (its joined cell's furthest atom, of Mg, moved 0.66 Å; less sure, for states deep in a bare slab's gap and a rearranged bare slab)"], "bonding": "shortest distance across 1.86 Å (As–O, the film's atom first); contacts within 1.17 times their covalent radii and 0.7 Å of both atoms' shortest: As–O 1.1 per nm² at 1.86 Å, Mg–O 2.2 per nm² at 2.04–2.11 Å, As–Ti 1.1 per nm² at 2.90 Å, As–Ba 5.5 per nm² at 3.37–3.80 Å", "structure": {"cell_A": [[0.0, 5.623, 0.0], [-16.152, 0.0, 0.0], [0.0, 0.0, 57.6]], "symbols": "O Ba Ti O O O Ba Ti O O O Ba Ti O O O Ba Ti O O O Ba Ti O O O Ba Ti O O O Ba Ti O O O Ba Ti O O O Ba Ti O O O Ba Ti O O O Ba Ti O O O Ba Ti O O O Ba Ti O O O Ba Ti O O O Ba Ti O O O Ba Ti O O O Ba Ti O O O Ba Ti O O O Ba Ti O O O Ba Ti O O O Ba Ti O O O Ba Ti O O O Ba Ti O O O Ba Ti O O O Ba Ti O O O Ba Ti O O O Ba Ti O O O Ba Ti O O Mg As As As As Mg As As As As As As As As Mg Mg As As As As As As As As Mg Mg As As As As As As As As Mg Mg As As As As As As As As Mg Mg As As As As As As As As Mg Mg As As As As As As As As Mg Mg As As As As As As As As Mg Mg As As As As As As As As Mg As As As As Mg", "substrate_atoms": 140, "positions_from_the_learned_potential_A": [[-10.14, 1.4, 6.69], [-12.12, 5.62, 7.71], [-10.05, 2.59, 7.96], [-8.15, 2.93, 7.87], [-10.16, 4.35, 9.2], [-10.13, 1.46, 9.36], [-12.1, 2.79, 10.71], [-10.01, 5.54, 10.67], [-8.17, 5.61, 10.67], [-10.14, 1.41, 12.09], [-10.14, 4.22, 12.09], [-12.1, 0.0, 13.5], [-10.03, 2.81, 13.5], [-8.16, 2.81, 13.5], [-10.14, 4.22, 14.9], [-10.14, 1.41, 14.9], [-12.1, 2.81, 16.31], [-10.03, 0.0, 16.31], [-8.16, 0.0, 16.31], [-10.14, 1.41, 17.72], [-10.14, 4.22, 17.72], [-12.1, 0.0, 19.12], [-10.03, 2.81, 19.12], [-8.16, 2.81, 19.12], [-10.13, 4.23, 20.57], [-10.14, 1.42, 20.53], [-12.08, 2.82, 21.9], [-9.96, 5.58, 21.93], [-8.15, 0.01, 21.95], [-10.12, 1.46, 23.28], [-10.13, 4.33, 23.42], [-12.11, 5.58, 24.74], [-10.01, 2.68, 24.62], [-8.15, 2.87, 24.79], [-10.38, 1.54, 25.96], [-6.1, 1.4, 6.69], [-8.08, 5.62, 7.71], [-6.02, 2.59, 7.96], [-4.11, 2.93, 7.87], [-6.12, 4.35, 9.2], [-6.09, 1.46, 9.36], [-8.06, 2.79, 10.71], [-5.97, 5.54, 10.67], [-4.13, 5.61, 10.67], [-6.1, 1.41, 12.09], [-6.1, 4.22, 12.09], [-8.06, 0.0, 13.5], [-5.99, 2.81, 13.5], [-4.12, 2.81, 13.5], [-6.1, 4.22, 14.9], [-6.1, 1.41, 14.9], [-8.06, 2.81, 16.31], [-5.99, 0.0, 16.31], [-4.12, 0.0, 16.31], [-6.1, 1.41, 17.72], [-6.1, 4.22, 17.72], [-8.06, 0.0, 19.12], [-5.99, 2.81, 19.12], [-4.12, 2.81, 19.12], [-6.08, 4.24, 20.61], [-6.09, 1.45, 20.5], [-8.04, 2.81, 21.9], [-5.97, 5.54, 22.04], [-4.09, 0.01, 21.99], [-6.11, 1.52, 23.22], [-6.12, 4.41, 23.52], [-8.19, 5.62, 25.21], [-6.03, 2.57, 24.68], [-4.18, 2.89, 24.78], [-6.11, 1.31, 25.91], [-2.06, 1.4, 6.69], [-4.04, 5.62, 7.71], [-1.98, 2.59, 7.96], [-0.07, 2.93, 7.87], [-2.08, 4.35, 9.2], [-2.05, 1.46, 9.36], [-4.02, 2.79, 10.71], [-1.93, 5.54, 10.67], [-0.09, 5.61, 10.67], [-2.06, 1.41, 12.09], [-2.06, 4.22, 12.09], [-4.03, 0.0, 13.5], [-1.95, 2.81, 13.5], [-0.08, 2.81, 13.5], [-2.06, 4.22, 14.9], [-2.06, 1.41, 14.9], [-4.03, 2.81, 16.31], [-1.95, 0.0, 16.31], [-0.08, 0.0, 16.31], [-2.06, 1.41, 17.72], [-2.06, 4.22, 17.72], [-4.03, 0.0, 19.12], [-1.95, 2.81, 19.12], [-0.08, 2.81, 19.12], [-2.06, 4.25, 20.6], [-2.07, 1.44, 20.61], [-4.07, 2.81, 21.95], [-2.01, 0.02, 21.91], [-0.17, 0.05, 22.01], [-2.14, 1.34, 23.62], [-2.11, 4.28, 23.47], [-4.0, 5.6, 25.34], [-1.94, 2.89, 24.6], [-0.05, 2.86, 24.59], [-2.02, 3.37, 26.43], [-14.18, 1.4, 6.69], [-0.0, 5.62, 7.71], [-14.09, 2.59, 7.96], [-12.19, 2.93, 7.87], [-14.2, 4.35, 9.2], [-14.17, 1.46, 9.36], [-16.14, 2.79, 10.71], [-14.05, 5.54, 10.67], [-12.2, 5.61, 10.67], [-14.18, 1.41, 12.09], [-14.18, 4.22, 12.09], [-16.14, 0.0, 13.5], [-14.06, 2.81, 13.5], [-12.2, 2.81, 13.5], [-14.18, 4.22, 14.9], [-14.18, 1.41, 14.9], [-16.14, 2.81, 16.31], [-14.06, 0.0, 16.31], [-12.2, 0.0, 16.31], [-14.18, 1.41, 17.72], [-14.18, 4.22, 17.72], [-16.14, 0.0, 19.12], [-14.06, 2.81, 19.12], [-12.2, 2.81, 19.12], [-14.2, 4.24, 20.55], [-14.2, 1.43, 20.5], [-16.13, 2.84, 21.88], [-14.05, 5.6, 21.91], [-12.22, 0.01, 21.94], [-14.16, 1.5, 23.22], [-14.22, 4.39, 23.38], [-16.09, 0.04, 24.84], [-14.14, 2.7, 24.6], [-12.2, 2.98, 24.72], [-14.08, 1.53, 25.9], [-0.67, 0.05, 50.61], [-14.7, 1.63, 50.91], [-11.52, 0.01, 50.04], [-2.91, 1.17, 50.16], [-15.95, 3.3, 49.68], [-4.3, 5.14, 48.6], [-13.54, 0.64, 49.0], [-10.72, 3.96, 48.63], [-1.45, 1.95, 48.38], [-6.45, 3.39, 48.25], [-14.64, 4.35, 47.91], [-9.19, 0.05, 47.76], [-2.38, 3.94, 47.31], [-5.27, 1.6, 47.1], [-12.57, 2.72, 47.03], [-0.43, 0.01, 46.45], [-7.67, 4.29, 46.35], [-10.51, 1.15, 45.99], [-3.74, 2.88, 45.64], [-14.57, 1.63, 45.53], [-6.47, 0.52, 45.28], [-11.78, 4.9, 45.08], [-2.48, 0.98, 44.89], [-15.81, 3.46, 44.5], [-8.51, 2.18, 44.37], [-4.45, 4.99, 43.81], [-13.33, 0.65, 43.69], [-10.52, 3.78, 43.31], [-1.2, 2.07, 43.12], [-6.48, 3.34, 42.92], [-14.57, 4.44, 42.64], [-9.26, 0.05, 42.45], [-2.43, 3.97, 42.25], [-5.25, 1.49, 41.88], [-12.54, 2.78, 41.74], [-0.45, 5.59, 41.18], [-7.71, 4.3, 41.05], [-10.52, 1.17, 40.68], [-3.72, 2.88, 40.48], [-14.58, 1.62, 40.28], [-6.47, 0.52, 40.01], [-11.78, 4.9, 39.81], [-2.48, 0.98, 39.63], [-15.81, 3.46, 39.24], [-8.51, 2.18, 39.11], [-4.45, 4.99, 38.54], [-13.33, 0.65, 38.42], [-10.52, 3.78, 38.04], [-1.2, 2.07, 37.85], [-6.48, 3.34, 37.65], [-14.57, 4.44, 37.37], [-9.26, 0.05, 37.18], [-2.43, 3.97, 36.99], [-5.25, 1.49, 36.61], [-12.54, 2.78, 36.47], [-0.45, 5.59, 35.91], [-7.71, 4.3, 35.78], [-10.52, 1.17, 35.41], [-3.72, 2.88, 35.22], [-14.58, 1.62, 35.02], [-6.47, 0.52, 34.74], [-11.78, 4.9, 34.54], [-2.48, 0.98, 34.36], [-15.81, 3.46, 33.97], [-8.51, 2.18, 33.84], [-4.45, 4.99, 33.28], [-13.33, 0.65, 33.16], [-10.52, 3.78, 32.77], [-1.2, 2.07, 32.58], [-6.45, 3.36, 32.34], [-14.59, 4.45, 32.12], [-9.22, 0.05, 32.07], [-2.48, 3.91, 31.65], [-5.3, 1.5, 31.2], [-12.58, 2.81, 31.27], [-0.58, 5.54, 30.61], [-7.71, 4.43, 30.54], [-10.57, 1.19, 30.45], [-3.77, 2.89, 29.83], [-14.63, 1.51, 29.92], [-6.59, 0.6, 29.32], [-11.52, 4.83, 29.47], [-2.58, 0.97, 28.89], [-15.74, 3.4, 28.79], [-8.73, 2.36, 29.01], [-13.16, 0.5, 28.25], [-10.15, 4.09, 27.62], [-1.11, 2.06, 27.36], [-14.18, 4.22, 27.19], [-12.06, 2.49, 26.76]], "relaxed_positions_A": [[-10.14, 1.4, 6.69], [-12.12, 5.62, 7.71], [-10.05, 2.59, 7.96], [-8.15, 2.93, 7.87], [-10.16, 4.35, 9.2], [-10.13, 1.46, 9.36], [-12.1, 2.79, 10.71], [-10.01, 5.54, 10.67], [-8.17, 5.61, 10.67], [-10.14, 1.41, 12.09], [-10.14, 4.22, 12.09], [-12.1, 0.0, 13.5], [-10.03, 2.81, 13.5], [-8.16, 2.81, 13.5], [-10.14, 4.22, 14.9], [-10.14, 1.41, 14.9], [-12.1, 2.81, 16.31], [-10.03, 0.0, 16.31], [-8.16, 0.0, 16.31], [-10.14, 1.41, 17.72], [-10.14, 4.22, 17.72], [-12.1, 0.0, 19.12], [-10.03, 2.81, 19.12], [-8.16, 2.81, 19.12], [-10.13, 4.23, 20.55], [-10.13, 1.43, 20.51], [-12.09, 2.82, 21.91], [-9.97, 5.58, 21.94], [-8.15, 0.0, 21.95], [-10.11, 1.46, 23.26], [-10.13, 4.32, 23.4], [-12.12, 5.57, 24.75], [-9.99, 2.67, 24.63], [-8.12, 2.86, 24.76], [-10.34, 1.51, 25.94], [-6.1, 1.4, 6.69], [-8.08, 5.62, 7.71], [-6.02, 2.59, 7.96], [-4.11, 2.93, 7.87], [-6.12, 4.35, 9.2], [-6.09, 1.46, 9.36], [-8.06, 2.79, 10.71], [-5.97, 5.54, 10.67], [-4.13, 5.61, 10.67], [-6.1, 1.41, 12.09], [-6.1, 4.22, 12.09], [-8.06, 0.0, 13.5], [-5.99, 2.81, 13.5], [-4.12, 2.81, 13.5], [-6.1, 4.22, 14.9], [-6.1, 1.41, 14.9], [-8.06, 2.81, 16.31], [-5.99, 0.0, 16.31], [-4.12, 0.0, 16.31], [-6.1, 1.41, 17.72], [-6.1, 4.22, 17.72], [-8.06, 0.0, 19.12], [-5.99, 2.81, 19.12], [-4.12, 2.81, 19.12], [-6.09, 4.24, 20.59], [-6.1, 1.46, 20.48], [-8.05, 2.81, 21.9], [-5.96, 5.53, 22.04], [-4.1, 0.01, 21.95], [-6.1, 1.5, 23.2], [-6.09, 4.39, 23.5], [-8.17, 5.61, 25.15], [-6.0, 2.54, 24.67], [-4.13, 2.83, 24.78], [-6.09, 1.28, 25.89], [-2.06, 1.4, 6.69], [-4.04, 5.62, 7.71], [-1.98, 2.59, 7.96], [-0.07, 2.93, 7.87], [-2.08, 4.35, 9.2], [-2.05, 1.46, 9.36], [-4.02, 2.79, 10.71], [-1.93, 5.54, 10.67], [-0.09, 5.61, 10.67], [-2.06, 1.41, 12.09], [-2.06, 4.22, 12.09], [-4.03, 0.0, 13.5], [-1.95, 2.81, 13.5], [-0.08, 2.81, 13.5], [-2.06, 4.22, 14.9], [-2.06, 1.41, 14.9], [-4.03, 2.81, 16.31], [-1.95, 0.0, 16.31], [-0.08, 0.0, 16.31], [-2.06, 1.41, 17.72], [-2.06, 4.22, 17.72], [-4.03, 0.0, 19.12], [-1.95, 2.81, 19.12], [-0.08, 2.81, 19.12], [-2.07, 4.23, 20.57], [-2.07, 1.43, 20.59], [-4.06, 2.8, 21.94], [-2.0, 0.02, 21.92], [-0.16, 0.03, 21.99], [-2.14, 1.3, 23.57], [-2.13, 4.23, 23.42], [-3.96, 5.57, 25.42], [-1.97, 2.87, 24.58], [-0.06, 2.85, 24.55], [-1.98, 3.56, 26.37], [-14.18, 1.4, 6.69], [-0.0, 5.62, 7.71], [-14.09, 2.59, 7.96], [-12.19, 2.93, 7.87], [-14.2, 4.35, 9.2], [-14.17, 1.46, 9.36], [-16.14, 2.79, 10.71], [-14.05, 5.54, 10.67], [-12.2, 5.61, 10.67], [-14.18, 1.41, 12.09], [-14.18, 4.22, 12.09], [-16.14, 0.0, 13.5], [-14.06, 2.81, 13.5], [-12.2, 2.81, 13.5], [-14.18, 4.22, 14.9], [-14.18, 1.41, 14.9], [-16.14, 2.81, 16.31], [-14.06, 0.0, 16.31], [-12.2, 0.0, 16.31], [-14.18, 1.41, 17.72], [-14.18, 4.22, 17.72], [-16.14, 0.0, 19.12], [-14.06, 2.81, 19.12], [-12.2, 2.81, 19.12], [-14.19, 4.24, 20.53], [-14.2, 1.43, 20.47], [-16.12, 2.83, 21.87], [-14.04, 5.6, 21.93], [-12.2, 0.02, 21.92], [-14.15, 1.5, 23.18], [-14.2, 4.38, 23.35], [-16.13, -0.02, 24.86], [-14.17, 2.67, 24.63], [-12.21, 2.92, 24.76], [-14.21, 1.44, 25.84], [-0.72, 0.06, 50.62], [-14.75, 1.64, 50.92], [-11.57, 0.03, 50.05], [-2.96, 1.18, 50.17], [-16.01, 3.31, 49.69], [-4.36, 5.15, 48.61], [-13.59, 0.65, 49.01], [-10.77, 3.98, 48.64], [-1.51, 1.97, 48.39], [-6.5, 3.4, 48.26], [-14.69, 4.36, 47.91], [-9.25, 0.06, 47.77], [-2.43, 3.95, 47.32], [-5.32, 1.62, 47.11], [-12.62, 2.74, 47.04], [-0.48, 0.02, 46.46], [-7.72, 4.3, 46.36], [-10.56, 1.17, 46.0], [-3.79, 2.89, 45.65], [-14.62, 1.65, 45.54], [-6.53, 0.53, 45.28], [-11.83, 4.92, 45.09], [-2.54, 1.0, 44.9], [-15.86, 3.47, 44.51], [-8.56, 2.19, 44.38], [-4.51, 5.01, 43.82], [-13.38, 0.67, 43.7], [-10.57, 3.79, 43.31], [-1.25, 2.08, 43.13], [-6.53, 3.35, 42.93], [-14.62, 4.45, 42.65], [-9.31, 0.07, 42.46], [-2.48, 3.99, 42.26], [-5.31, 1.51, 41.89], [-12.6, 2.79, 41.74], [-0.5, 5.6, 41.19], [-7.77, 4.32, 41.06], [-10.57, 1.18, 40.69], [-3.77, 2.9, 40.49], [-14.63, 1.64, 40.29], [-6.53, 0.53, 40.01], [-11.83, 4.92, 39.82], [-2.54, 1.0, 39.63], [-15.86, 3.47, 39.24], [-8.56, 2.19, 39.11], [-4.51, 5.01, 38.55], [-13.38, 0.67, 38.43], [-10.57, 3.79, 38.05], [-1.25, 2.08, 37.86], [-6.53, 3.35, 37.66], [-14.62, 4.45, 37.38], [-9.31, 0.07, 37.19], [-2.48, 3.99, 36.99], [-5.31, 1.51, 36.62], [-12.6, 2.79, 36.48], [-0.5, 5.6, 35.92], [-7.77, 4.32, 35.79], [-10.57, 1.18, 35.42], [-3.77, 2.9, 35.22], [-14.63, 1.64, 35.02], [-6.53, 0.53, 34.75], [-11.83, 4.92, 34.55], [-2.54, 1.0, 34.37], [-15.86, 3.47, 33.98], [-8.56, 2.19, 33.85], [-4.51, 5.01, 33.28], [-13.38, 0.67, 33.16], [-10.57, 3.79, 32.78], [-1.25, 2.08, 32.59], [-6.49, 3.36, 32.34], [-14.64, 4.47, 32.11], [-9.26, 0.06, 32.07], [-2.53, 3.93, 31.65], [-5.34, 1.5, 31.18], [-12.64, 2.79, 31.3], [-0.63, 5.58, 30.59], [-7.75, 4.44, 30.56], [-10.63, 1.2, 30.44], [-3.84, 2.93, 29.82], [-14.66, 1.49, 29.84], [-6.62, 0.6, 29.31], [-11.5, 4.82, 29.41], [-2.63, 1.05, 28.81], [-15.72, 3.41, 28.73], [-8.73, 2.35, 29.02], [-13.17, 0.49, 28.18], [-10.04, 4.17, 27.57], [-1.17, 2.16, 27.29], [-14.1, 4.12, 27.14], [-11.91, 2.5, 26.8]], "largest_force_eV_per_A": 0.023}, "notes_on_the_results": {"warnings": ["BaTiO₃'s bare levels, and so the dipole, are those of its partly filled plane, and may be far from a real surface's. So may the line-up, where the crystals hardly bond.", "Alone, the slab of MgAs₄ has states deep in its gap, as a face that isn't fully reconstructed does. Its bare levels, the dipole and the work may therefore be far from a real surface's, and so may the line-up where the crystals hardly bond.", "In r²SCAN's narrower gaps the two crystals' bands overlap, so charge that passes between them may make the offsets too small.", "The joined cell has rearranged, moving an atom of O in BaTiO₃ by 2.2 Å, and another search could end elsewhere.", "Alone, the slab of BaTiO₃ has rearranged, moving an atom of O by 2.8 Å. Its bare levels are that slab's, and the work is measured against it."]}, "run_times": ["structure search with the learned potential PET-MAD and D3 (230 atoms): 701 s on 16 vCPUs (AMD EPYC).", "r²SCAN+rVV10 potentials and edges of a bulk crystal in our DFT code, 2 runs (5 to 20 atoms): 7 to 9 s each on 16 vCPUs (AMD EPYC, Intel Xeon).", "HSE06 band edges of a bulk crystal in our DFT code, 2 runs (5 to 20 atoms): 14 to 27 s each on 16 vCPUs (AMD EPYC, Intel Xeon).", "r²SCAN+rVV10 relaxation of a slab in our DFT code, 5 runs (90 to 230 atoms): 269 to 3,796 s each on 16 vCPUs (AMD EPYC).", "r²SCAN+rVV10 single point of a slab in our DFT code, 5 runs (90 to 230 atoms): 95 to 929 s each on 16 vCPUs (AMD EPYC, Intel Xeon)."]}